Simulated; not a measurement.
{"series": "O replaced by 2 X (1.7 per nm², or 2/9 for each (1×1) cell of the unreconstructed face), on bare hexagonal La₂O₃(0001)", "what_changes": "the halogen X", "about": "These values are gathered from the members' own records, and the series may have further members that aren't given here. A pair of members is compared in the methods that have both. The methods disagree on it if two put it in opposite orders, each by more than any stated margin, and it's otherwise too close to tell if one is within that margin. Signs are counted likewise. A percentage is null where the mean size is within the margin. Agreement between methods doesn't show that they're right.", "quantities": [{"quantity": "the mean energy of O(surface) + 2 HX(g) → 2 X(surface) + H₂O(g), in eV", "methods_and_checks": ["r²SCAN+rVV10, on the lowest structures that a search on learned potentials and DFT's relaxations found. A mean or a change counts from the starting surface. RPBE, rev-vdW-DF2 and HSE06 are single points on the r²SCAN+rVV10 structures and lattice, and of those only rev-vdW-DF2 has dispersion. The cell keeps the untreated lattice, so a modified layer can be strained. Energies have no zero-point, thermal or spin–orbit terms, and none is a barrier. These values haven't been checked against measurements."], "members": [{"member": "F", "note": "Back bonds broken in the cell, besides those of the atoms that were exchanged: 0. Added atoms that lie beneath a neighbour: 1. New bonds among the surface's own atoms: 1 La–O. A structure with no broken back bond, and no added atom beneath a neighbour, is within 0.01 eV for each added atom, which is too near to rank.", "r²SCAN+rVV10": -2.67, "RPBE": -2.12, "rev-vdW-DF2": -2.39, "HSE06": -2.5}, {"member": "Cl", "note": "The added atoms lie on the surface, and break none of its back bonds. New bonds among the surface's own atoms: 3 La–O.", "r²SCAN+rVV10": -2.71, "RPBE": -1.8, "rev-vdW-DF2": -2.36, "HSE06": -2.53}, {"member": "Br", "note": "The added atoms lie on the surface, and break none of its back bonds. New bonds among the surface's own atoms: 3 La–O.", "r²SCAN+rVV10": -2.85, "RPBE": -1.91, "rev-vdW-DF2": -2.45, "HSE06": -2.69}], "agreement": {"margin": 0.03, "all methods": {"on_each_member's_sign": {"agree": 3, "disagree": 0}, "on_each_pair's_order": {"agree": 1, "disagree": 2}}, "RPBE against r²SCAN+rVV10": {"on_each_member's_sign": {"agree": 3, "disagree": 0}, "on_each_pair's_order": {"agree": 1, "disagree": 2}, "mean_difference": 0.8, "mean_absolute_difference_as_percent_of_the_mean_size": 29.2, "mean_absolute_difference_in_changes_between_members_as_percent_of_their_mean_size": 216.7}, "rev-vdW-DF2 against r²SCAN+rVV10": {"on_each_member's_sign": {"agree": 3, "disagree": 0}, "on_each_pair's_order": {"agree": 2, "disagree": 0, "too_close_to_tell": 1}, "mean_difference": 0.343, "mean_absolute_difference_as_percent_of_the_mean_size": 12.5, "mean_absolute_difference_in_changes_between_members_as_percent_of_their_mean_size": 66.7}, "HSE06 against r²SCAN+rVV10": {"on_each_member's_sign": {"agree": 3, "disagree": 0}, "on_each_pair's_order": {"agree": 2, "disagree": 0, "too_close_to_tell": 1}, "mean_difference": 0.17, "mean_absolute_difference_as_percent_of_the_mean_size": 6.2, "mean_absolute_difference_in_changes_between_members_as_percent_of_their_mean_size": 11.1}}}, {"quantity": "the rise of the vacuum level over the slab's inside, in eV", "methods_and_checks": [{"for": ["F"], "about": "r²SCAN+rVV10, on the lowest structures that a search on learned potentials and DFT's relaxations found. A mean or a change counts from the starting surface. RPBE, rev-vdW-DF2 and HSE06 are single points on the r²SCAN+rVV10 structures and lattice, and of those only rev-vdW-DF2 has dispersion. The cell keeps the untreated lattice, so a modified layer can be strained. Energies have no zero-point, thermal or spin–orbit terms, and none is a barrier. These values haven't been checked against measurements. A rebuilt layer's shift of levels depends on the structure that its search ended in, which all the methods share. In 76 such layers a second search moved it by a mean 22% (0.24 eV) in r²SCAN+rVV10, and by up to 2 eV, with a change of sign. It moved 78 plain overlayers' shifts by a mean 4%, and seven of those by 0.05 to 0.5 eV."}, {"for": ["Cl", "Br"], "about": "r²SCAN+rVV10, on the lowest structures that a search on learned potentials and DFT's relaxations found. A mean or a change counts from the starting surface. RPBE, rev-vdW-DF2 and HSE06 are single points on the r²SCAN+rVV10 structures and lattice, and of those only rev-vdW-DF2 has dispersion. The cell keeps the untreated lattice, so a modified layer can be strained. Energies have no zero-point, thermal or spin–orbit terms, and none is a barrier. These values haven't been checked against measurements."}], "members": [{"member": "F", "r²SCAN+rVV10": 0.22, "RPBE": 0.22, "rev-vdW-DF2": 0.21, "HSE06": 0.24}, {"member": "Cl", "r²SCAN+rVV10": 1.24, "RPBE": 1.24, "rev-vdW-DF2": 1.16, "HSE06": 1.25}, {"member": "Br", "r²SCAN+rVV10": 1.4, "RPBE": 1.39, "rev-vdW-DF2": 1.29, "HSE06": 1.4}], "agreement": {"margin": 0.03, "all methods": {"on_each_member's_sign": {"agree": 3, "disagree": 0}, "on_each_pair's_order": {"agree": 3, "disagree": 0}}, "RPBE against r²SCAN+rVV10": {"on_each_member's_sign": {"agree": 3, "disagree": 0}, "on_each_pair's_order": {"agree": 3, "disagree": 0}, "mean_difference": -0.00333, "mean_absolute_difference_as_percent_of_the_mean_size": 0.3, "mean_absolute_difference_in_changes_between_members_as_percent_of_their_mean_size": 0.8}, "rev-vdW-DF2 against r²SCAN+rVV10": {"on_each_member's_sign": {"agree": 3, "disagree": 0}, "on_each_pair's_order": {"agree": 3, "disagree": 0}, "mean_difference": -0.0667, "mean_absolute_difference_as_percent_of_the_mean_size": 7.0, "mean_absolute_difference_in_changes_between_members_as_percent_of_their_mean_size": 8.5}, "HSE06 against r²SCAN+rVV10": {"on_each_member's_sign": {"agree": 3, "disagree": 0}, "on_each_pair's_order": {"agree": 3, "disagree": 0}, "mean_difference": 0.01, "mean_absolute_difference_as_percent_of_the_mean_size": 1.0, "mean_absolute_difference_in_changes_between_members_as_percent_of_their_mean_size": 1.7}}}, {"quantity": "the energy to take off LaX₃(g), in eV", "methods_and_checks": ["r²SCAN+rVV10. Each value is one local removal from the lowest structure that a search found, with ligands from within 5 Å. What stays behind was only relaxed, so a value is an upper bound, and can jump by several eV between members with the atom that was within reach and how well its hole heals. All the methods share those structures, so their agreement doesn't make such a jump a trend in etching. None has been checked against a measurement. RPBE, rev-vdW-DF2 and HSE06 are single points on the r²SCAN+rVV10 structures and lattice, and of those only rev-vdW-DF2 has dispersion. The cell keeps the untreated lattice, so a modified layer can be strained. Energies have no zero-point, thermal or spin–orbit terms, and none is a barrier."], "members": [{"member": "F", "note": "Bonds cut: 4 La–O and 4 La–F. It had 3 of its 3 ligands already.", "r²SCAN+rVV10": 6.59, "RPBE": 3.86, "rev-vdW-DF2": 5.84, "HSE06": 5.34}, {"member": "Cl", "note": "Bonds cut: 5 La–O and 8 La–Cl. It had 1 of its 3 ligands, and took 2 from other atoms.", "r²SCAN+rVV10": 7.35, "RPBE": 4.24, "rev-vdW-DF2": 6.68, "HSE06": 5.9}, {"member": "Br", "note": "Bonds cut: 4 La–O and 6 La–Br. It had 2 of its 3 ligands, and took 1 from other atoms.", "r²SCAN+rVV10": 6.76, "RPBE": 3.53, "rev-vdW-DF2": 6.09, "HSE06": 5.22}], "agreement": {"margin": 0.03, "all methods": {"on_each_member's_sign": {"agree": 3, "disagree": 0}, "on_each_pair's_order": {"agree": 2, "disagree": 1}}, "RPBE against r²SCAN+rVV10": {"on_each_member's_sign": {"agree": 3, "disagree": 0}, "on_each_pair's_order": {"agree": 2, "disagree": 1}, "mean_difference": -3.02, "mean_absolute_difference_as_percent_of_the_mean_size": 43.8, "mean_absolute_difference_in_changes_between_members_as_percent_of_their_mean_size": 65.8}, "rev-vdW-DF2 against r²SCAN+rVV10": {"on_each_member's_sign": {"agree": 3, "disagree": 0}, "on_each_pair's_order": {"agree": 3, "disagree": 0}, "mean_difference": -0.697, "mean_absolute_difference_as_percent_of_the_mean_size": 10.1, "mean_absolute_difference_in_changes_between_members_as_percent_of_their_mean_size": 10.5}, "HSE06 against r²SCAN+rVV10": {"on_each_member's_sign": {"agree": 3, "disagree": 0}, "on_each_pair's_order": {"agree": 2, "disagree": 1}, "mean_difference": -1.41, "mean_absolute_difference_as_percent_of_the_mean_size": 20.5, "mean_absolute_difference_in_changes_between_members_as_percent_of_their_mean_size": 38.2}}}]}